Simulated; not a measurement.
{"property": "nucleation of a metal on a surface: a small cluster, flat against heaped", "metal": "Mn", "atoms": 2, "substrate": "monolayer 1T-HfS₂", "series": ["Mn clusters on monolayer 1T-HfS₂, by the number of atoms", "Clusters of 2 atoms on monolayer 1T-HfS₂, by the metal", "Clusters of 2 Mn atoms, by the substrate"], "slab": "It's one free-standing layer. Its cell has 48 atoms.", "method": "Plane-wave PAW DFT, with a dipole correction, a 2×2 k-mesh and 0.03 eV of Gaussian smearing, from which the energies are extrapolated to none. r²SCAN+rVV10 (cutoff 510 eV) chose the structures. PBEsol (420 eV) and rev-vdW-DF2 (420 eV) relaxed those again wherever they give a value, with no wider search. Each of these has its own lattice constant. HSE06+D3(BJ) (420 eV) gives single points on r²SCAN+rVV10's structures. In the DFT code each final energy had a search for lower electronic states with collinear spins, which doesn't try every magnetic order. There is no spin–orbit, zero-point or thermal term, and no vibrations were calculated. The free atom is in each method's lowest state, which needn't be the real atom's.", "search": "The learned potentials PET-MAD-S v1.6.0 and PET-OMat-S v1.0.0 (with D3) and a third one relaxed 350 random, grown and altered starts, and any that split or came within 4.3 Å of its periodic image was dropped. r²SCAN+rVV10 at 450 eV on a 1×1 k-mesh shifted off Γ began to relax 14 of their low structures, and went on with 9, of which 4 had the full settings. A potential also chose some of the relaxations' steps, but every structure here ends on DFT's own forces (at most 0.06 eV/Å, or 0.08 in the other relaxed methods).", "definitions": "A cluster is heaped if an atom sits on top of others, or stands over 1.2 Å above one and clearly further from the slab, so an upright one counts. Any other is called flat, and can be tilted, puckered or even three-dimensional. Either may be a saddle. One under which a bond of the slab has parted counts apart, as reacted. Reactions, alloying and defects weren't searched for. But for their difference, the energies are of the lower of flat and heaped, and a positive binding is a gain.", "known_errors": "This method missed our own marks against measurements. In r²SCAN+rVV10, dimers' binding on metals had a median error of 47% (0.09 eV; always guessing the measured median gives 34%), too strong in 6 of 14, with the right sign in 10 of 11 changes over 0.1 eV. Lone atoms' binding, nearly all on metals, had a median error of 26% (0.53 eV; always guessing the measured median gives 15%), too strong in 21 of 26, with the right sign in 48 of 62 changes over 0.1 eV. Whether the flat cluster of six is the lower gave the observed wetting in 50 of 59 pairs, and wrongly said 'wets' in 9 and 'does not wet' in 0, while guessing that metals alone are wetted gets 50. No nitride, silica or passivated face was among these. A search of twice the effort from another seed, on 25 random pairs of this sort, ended over 0.1 eV lower for 8 of 129 structures and as much higher for 1 (by at most 1.2 eV, or 11% of that one's binding against free atoms). It found 6 forms that the first hadn't, and missed 3. With a denser mesh (and a metal one layer thicker) or a wider sheet, the binding per atom of 12 clusters of four against free atoms moved by at most 0.09 eV (2%). Heaped less flat moved by at most 0.11 eV (10% of its mean size), but for one case whose new search missed the lowest heap, by 2.0 eV.", "doubts": ["Some of these results are doubtful; see the notes after them."], "energies_eV": {"heaped less flat, for the whole cluster (positive if flat is lower)": {"r²SCAN+rVV10": 0.7, "rev-vdW-DF2": 0.84, "HSE06+D3(BJ)": 0.58}, "binding per atom, against lone adatoms": {"HSE06+D3(BJ)": -0.17}, "binding of the last atom, against a lone adatom": {"r²SCAN+rVV10": -0.59, "HSE06+D3(BJ)": -0.34}, "binding per atom, against free atoms": {"r²SCAN+rVV10": 2.1, "PBEsol": 3.05, "rev-vdW-DF2": 2.37, "HSE06+D3(BJ)": 1.78}}, "agreement_on_the_sign": {"heaped less flat, for the whole cluster (positive if flat is lower)": "all 3 methods agree", "binding per atom, against lone adatoms": "all 4 methods agree"}, "changes_of_form": ["In PBEsol the heaped cluster became flat."], "structures_in_r²SCAN+rVV10": {"surface_cell_ang": [[14.53, 0.0], [7.27, 12.59]], "flat": {"shape": "a line", "raised_atoms": 0, "distances_between_neighbours_ang": [2.56], "each_atom's_nearest_in_the_slab_ang": ["S 2.44, S 2.68, S 2.78", "S 2.38, S 2.56, S 2.59"], "heights_over_the_clean_slab's_highest_atom_but_H_ang": [1.63, 1.41], "largest_move_of_a_slab_atom_but_H_ang": 0.23, "bader_charge_e": 1.46, "atoms'_Hirshfeld_moments_muB": [4.9, -4.7], "moment_of_the_cell_muB": 1.0, "work_function_eV": 4.65, "binding_of_that_frozen_cluster_to_the_slab_eV": 3.59, "distance_to_its_periodic_image_ang": 12.3, "atoms_from_its_middle_ang": ["Mn -1.13 0.60 0.11", "Mn 1.13 -0.60 -0.11"], "nearest_slab_atoms_ang": ["S 2.80 -1.59 -1.48", "S -2.64 1.55 -1.54", "S 0.91 1.53 -1.53", "S -0.84 -1.51 -1.52", "Hf -0.86 0.52 -3.18"]}, "heaped": {"shape": "a line", "raised_atoms": 1, "distances_between_neighbours_ang": [2.59], "each_atom's_nearest_in_the_slab_ang": ["S 3.70", "S 2.30, S 2.30, S 2.37"], "heights_over_the_clean_slab's_highest_atom_but_H_ang": [3.43, 0.94], "largest_move_of_a_slab_atom_but_H_ang": 0.09, "bader_charge_e": 1.11, "atoms'_Hirshfeld_moments_muB": [5.0, -3.9], "moment_of_the_cell_muB": 2.0, "work_function_eV": 4.04, "binding_of_that_frozen_cluster_to_the_slab_eV": 2.89, "distance_to_its_periodic_image_ang": 14.1, "atoms_from_its_middle_ang": ["Mn -0.31 -0.18 1.24", "Mn 0.31 0.18 -1.24"], "nearest_slab_atoms_ang": ["S 2.09 -0.98 -2.14", "S 0.19 2.30 -2.14", "S -1.59 -0.91 -2.15", "Hf 2.02 1.17 -3.58", "Hf 0.23 -1.99 -3.69", "Hf -1.61 1.19 -3.69"]}}, "states_in_HSE06+D3(BJ)": {"flat": {"moment_of_the_cell_muB": 1.0, "work_function_eV": 4.45}, "heaped": {"moment_of_the_cell_muB": 2.0, "work_function_eV": 3.8}, "clean slab": {"band_edges_from_the_vacuum_on_a_3x3_mesh_through_Gamma_eV": [-7.02, -4.89]}, "D3's_part_of_heaped_less_flat_which_can_jump_with_coordination_eV": 0.1}, "lone_adatom": {"binding_against_the_free_atom_eV": {"r²SCAN+rVV10": 2.4, "HSE06+D3(BJ)": 1.95}, "in_r²SCAN+rVV10": {"each_atom's_nearest_in_the_slab_ang": ["S 2.27, S 2.27, S 2.32"], "heights_over_the_clean_slab's_highest_atom_but_H_ang": [0.8], "largest_move_of_a_slab_atom_but_H_ang": 0.11, "bader_charge_e": 0.98, "atoms'_Hirshfeld_moments_muB": [3.9], "moment_of_the_cell_muB": 3.0, "work_function_eV": 4.78}}, "free_atom's_unpaired_electrons": {"r²SCAN+rVV10": 5.0, "PBEsol": 5.0, "rev-vdW-DF2": 5.0, "HSE06+D3(BJ)": 5.0}, "clean_slab_in_r²SCAN+rVV10": {"band_edges_from_the_vacuum_on_a_3x3_mesh_through_Gamma_eV": [-6.71, -5.08]}, "notes_on_the_results": {"doubts": ["The program questioned the state or energy of the lone adatom in HSE06+D3(BJ) (excitonic_instability), the flat cluster in HSE06+D3(BJ) (excitonic_instability) and the heaped cluster in HSE06+D3(BJ) (dispersion_reference_change)."]}, "run_times": ["relaxations with a learned potential, and not DFT, 6 runs (49 to 50 atoms): 1 to 12 s each on one shared H100.", "search for a cluster's structures on the learned potential PET-MAD-S v1.6.0, 2 runs (49 to 50 atoms): 81 to 235 s each on 8 vCPUs (AMD EPYC).", "search for a cluster's structures on the learned potential PET-OMat-S v1.0.0, 2 runs (49 to 50 atoms): 94 to 130 s each on 8 vCPUs (AMD EPYC, Intel Xeon).", "r²SCAN+rVV10 points of a first look at a cluster, in the DFT code, 7 runs (49 to 50 atoms): 12 to 14 s each on one H100.", "r²SCAN+rVV10 points of a first look at a cluster (first steps chosen on PET-MAD-S v1.6.0, corrected to them), in the DFT code, 8 runs (49 to 50 atoms): 19 to 37 s each on one H100.", "r²SCAN+rVV10 points of a first look at a cluster (first steps chosen on PET-OMat-S v1.0.0, corrected to them), in the DFT code, 7 runs (49 to 50 atoms): 17 to 32 s each on one H100.", "r²SCAN+rVV10 points that relax a cluster, in the DFT code, 4 runs (49 to 50 atoms): 9 to 21 s each on one H100.", "r²SCAN+rVV10 points that relax a cluster (first steps chosen on PET-OMat-S v1.0.0, corrected to them), in the DFT code, 2 runs (49 to 50 atoms): 14 to 17 s each on one H100.", "r²SCAN+rVV10 points that relax a cluster (first steps chosen on PET-MAD-S v1.6.0, corrected to them), in the DFT code, 5 runs (49 to 50 atoms): 25 to 51 s each on one H100.", "r²SCAN+rVV10 points that relax a cluster, with the search for lower states, in the DFT code, 3 runs (49 to 50 atoms): 29 to 66 s each on one H100.", "r²SCAN+rVV10 points that relax a cluster, with the search for lower states (first steps chosen on PET-MAD-S v1.6.0, corrected to them), in the DFT code (50 atoms): 49 s on one H100.", "r²SCAN+rVV10 points that relax a cluster, with the search for lower states (first steps chosen on PET-OMat-S v1.0.0, corrected to them), in the DFT code (50 atoms): 35 s on one H100.", "PBEsol points that relax a cluster, with the search for lower states, in the DFT code, 2 runs (49 to 50 atoms): 18 to 38 s each on one H100.", "rev-vdW-DF2 points that relax a cluster, with the search for lower states, in the DFT code, 2 runs (49 to 50 atoms): 19 to 38 s each on one H100.", "HSE06+D3(BJ) single point of a cluster on its slab, with the search for lower states, in the DFT code, 3 runs (49 to 50 atoms): 34 to 57 s each on one H100.", "r²SCAN+rVV10 single points of a cluster lifted off its slab, with the search for lower states, in the DFT code, 2 runs (2 atoms): 13 s each on one H100.", "PBEsol points that relax a cluster, with the search for lower states (first steps chosen on PET-OMat-S v1.0.0, corrected to them), in the DFT code (50 atoms): 50 s on one H100.", "rev-vdW-DF2 points that relax a cluster, with the search for lower states (first steps chosen on PET-OMat-S v1.0.0, corrected to them), in the DFT code (50 atoms): 42 s on one H100.", "r²SCAN+rVV10 scan of a sheet's lattice constant in the DFT code (3 atoms): 15 s on 8 vCPUs (AMD EPYC).", "r²SCAN+rVV10 relaxation of a clean slab (48 atoms): 117 s on 16 vCPUs (AMD EPYC).", "test of whether clusters break a slab's bonds, on the learned potential PET-MAD-S v1.6.0 (52 atoms): 67 s on 4 vCPUs (Intel Xeon).", "test of whether clusters break a slab's bonds, on the learned potential PET-OMat-S v1.0.0 (52 atoms): 66 s on 4 vCPUs (AMD EPYC).", "drawing of a cluster's random starts, 14 runs (49 to 54 atoms): 2 to 5 s each on 4 vCPUs (AMD EPYC, Intel Xeon).", "PBEsol scan of a sheet's lattice constant in the DFT code (3 atoms): 12 s on 8 vCPUs (AMD EPYC).", "PBEsol relaxation of a clean slab, 2 runs (48 atoms): 10 to 64 s each on 16 vCPUs (AMD EPYC).", "rev-vdW-DF2 scan of a sheet's lattice constant in the DFT code (3 atoms): 22 s on 8 vCPUs (AMD EPYC).", "rev-vdW-DF2 relaxation of a clean slab, 2 runs (48 atoms): 16 to 144 s each on 16 vCPUs (AMD EPYC).", "r²SCAN+rVV10 single point of a clean slab, with the search for lower states, in the DFT code (48 atoms): 183 s on 16 vCPUs (AMD EPYC).", "r²SCAN+rVV10 states of a free atom in the DFT code (1 atoms): 39 s on 8 vCPUs (AMD EPYC).", "r²SCAN+rVV10 single point of a clean slab, for its band edges, in the DFT code (48 atoms): 10 s on one H200.", "PBEsol single point of a clean slab, with the search for lower states, in the DFT code (48 atoms): 49 s on 16 vCPUs (AMD EPYC).", "PBEsol states of a free atom in the DFT code (1 atoms): 10 s on 8 vCPUs (AMD EPYC).", "rev-vdW-DF2 single point of a clean slab, with the search for lower states, in the DFT code (48 atoms): 61 s on 16 vCPUs (AMD EPYC).", "rev-vdW-DF2 states of a free atom in the DFT code (1 atoms): 22 s on 8 vCPUs (AMD EPYC).", "HSE06+D3(BJ) single point of a clean slab, with the search for lower states, in the DFT code (48 atoms): 37 s on one H200.", "HSE06+D3(BJ) states of a free atom in the DFT code (1 atoms): 39 s on 8 vCPUs (Intel Xeon).", "HSE06+D3(BJ) single point of a clean slab, for its band edges, in the DFT code (48 atoms): 12 s on one H200."]}